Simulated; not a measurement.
{"formula": "La5AlSe4", "space_group": "I4/m", "property": "Bader charges", "method": {"name": "r²SCAN+rVV10, with Bader's analysis of the density", "program": "our DFT code", "known_error": "In our tests on over 100 crystals, our DFT code's and VASP's mean charges of an element differed by 0.01 e in the median, and by about 0.3 e at most, in perchlorates, where our DFT code's match a calculation with all the electrons."}, "notes": ["Sites are numbered by element in the order of the structure's list, and are given only where an element's atoms differ by 0.05 e or more.", "A Bader charge is not an oxidation state: in a salt it's usually smaller, and in an alloy it also counts how the atoms share the space.", "Our own script averages the atoms' charges, and gives any maximum of the density on a bond between two like atoms of a non-metal or metalloid to those atoms.", "Electrons between the atoms, as in an electride, count as an atom's unless the density has a maximum there."], "values": {"mean_charges_e": {"La": 1.49, "Al": -1.57, "Se": -1.47}, "charges_of_unlike_sites_e": {"La1": 1.37, "La2": 1.52}, "mean_basin_volumes_Å3": {"La": 24.3, "Al": 36.6, "Se": 33.3}}, "structure": {"cell": {"a": 9.748, "c": 6.132}, "sites": [["La", "2a", 0, 0, 0], ["La", "8h", 0.1985, 0.3995, 0], ["Al", "2b", 0, 0, 0.5], ["Se", "8h", 0.1009, 0.6986, 0]], "relaxed_in": "r²SCAN+rVV10", "starting_structure": "a guess, made by putting other elements into a known structure and scaling its cell"}, "ground_state": {"method": "r²SCAN+rVV10", "program": "our DFT code", "energy_above_hull_meV_per_atom": 34, "magnetic_order": "none"}, "run_times": {"this_property": ["Our DFT code, r²SCAN+rVV10 single point with Bader charges (10 atoms, 320 k-points): 16 s on 16 vCPUs (Intel Xeon)."]}}